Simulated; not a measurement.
{"formula": "HfMnAu4", "space_group": "C2/m", "property": "magnetocrystalline anisotropy and orbital moments", "method": {"name": "r²SCAN with spin–orbit coupling, in the projected form, by second variation, summed by tetrahedra", "program": "dft", "known_error": "On 20 ferromagnetic metals in our tests, given their measured structures and orders, it had the measured easy direction for 16 and the anisotropy constant within a factor of two for 10, but another order can reverse its sign. r²SCAN has no unique form for spins that can tilt. On 60 random magnets with small cells, in the DFT code but with smearing, older PAW data and coarser k-meshes, the spin–orbit part in its multicollinear form, which we trust less, differed from the projected form's by a median of 21%, and had the other sign for 6. In the projected form, second variation came within 10% of self-consistent runs for 56 of the 58 of those that had both."}, "notes": ["The anisotropy field is 2K/M, the magnetic hardness is √(K/μ₀M²), and the bound on the energy product is for a coercivity as large as that field.", "The anisotropy is for 0 K, and includes the dipolar energy. We haven't tested the orbital moments against measurements.", "An element's sites are numbered as they come in the structure.", "The remaining notes are on the crystal's structure and ground state.", "r²SCAN can give a metal moments that are too large, or that the real one lacks, and can choose the wrong order."], "caution": "Some of these results are doubtful; see the notes after them.", "structure": {"cell": {"a": 9.353, "b": 3.511, "c": 6.949, "beta": 111.42}, "sites": [["Hf", "2a", 0, 0, 0], ["Mn", "2c", 0, 0, 0.5], ["Au", "4i", 0.3358, 0, 0.1707], ["Au", "4i", 0.338, 0, 0.6656]], "relaxed_in": "r²SCAN", "starting_structure": "a guess, made by putting other elements into another crystal's structure, and relaxing or resizing it with learned potentials"}, "values": {"anisotropy_constant_MJ_per_m3": 0.12, "anisotropy_energy_meV_per_magnetic_atom": 0.078, "easy_axis": "b", "hard_axis": "[0.54 0 1]", "direction_is_clear_of_the_k_point_error": true, "anisotropy_field_T": 0.6, "magnetic_hardness_parameter": 0.79, "bound_on_the_energy_product_kJ_per_m3": 47, "spin_magnetisation_T": 0.49, "orbital_moments_μB": {"spins along b": {"Mn": 0.004, "Au1": 0.011, "Au2": 0.014}, "spins along [3 0 −2]": {"Mn": 0.006, "Au1": 0.012, "Au2": 0.008}}}, "ground_state": {"method": "r²SCAN", "program": "dft", "energy_above_hull_meV_per_atom": 0, "magnetic_order": "ferromagnetic"}, "notes_on_the_results": {"notes": ["Spin–orbit coupling is added to the collinear state by second variation. In r²SCAN the spin moments within atomic spheres are Mn 4.29, Au1 0.03, Au2 0.03 μB.", "The easiest direction is b. Spins along [3 0 −2] cost 0.078 meV per magnetic atom more, and along [0.54 0 1], the hardest, 0.217. The barrier between the first two is K = 0.117 MJ/m³, to within about 0.023 from the k-points and how they are summed.", "In meV per magnetic atom, the energy along [3 0 −2] less that along b is made of +0.063 from spin–orbit coupling in second variation with smearing, −0.030 from removing the smearing and +0.044 from the dipolar fields between the atoms (without a sample's shape). Half the change in each element's spin–orbit energy is Hf −0.004, Mn −0.106, Au +0.110. That splits what two elements cause together equally between them, and would add up to the first part if second order were exact. Here the shares add up to +0.000, which is far from it, so they are at best a rough guide to which element causes the anisotropy.", "Orbital moments are means over a site's atoms, projected on orthogonalised (Löwdin) atomic orbitals, in second variation, and positive where parallel to the atom's spin.", "The elements' parts nearly cancel, so second variation may be far off a self-consistent result.", "The dipolar part is summed over the spin density of the run without spin–orbit coupling. It leaves out each atom's field on itself, taking an atom to be all the points that lie nearest to it.", "In its projected form, r²SCAN sees the spin density only along the direction that is being tested, so a tilt of the spins away from that direction has no exchange field.", "By the DFT code's own check, second variation's spin–orbit part may be off even in sign, through terms of higher order in the coupling or too coarse a k-mesh.", "The finest k-mesh has 4,096 points. The directions' energies are summed on it by tetrahedra, which have no smearing but converge more slowly with the k-mesh. The density, the spin and orbital moments and the elements' shares have a Gaussian smearing of 0.1 eV. The PAW data and the cutoff, of 528 eV, are the defaults of the DFT code."]}, "run_times": {"this_property": ["r²SCAN single point (6 atoms, 512 k-points, spin-polarised): 20 s on 8 vCPUs (Intel Xeon).", "NumPy and SciPy, dipolar sum over the spin density: 2 s on 8 vCPUs (Intel Xeon).", "r²SCAN single point with force-theorem magnetic anisotropy, continued from the converged state, 2 runs (6 atoms, 512 k-points, spin-polarised): 58 s and 3.5 min (4,096-point k-mesh for the non-self-consistent bands) on 8 vCPUs (Intel Xeon).", "Together these used 39 vCPU-minutes."]}}